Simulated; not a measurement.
{"formula": "LiMnP2S6", "space_group": "C2/c", "property": "effective masses", "method": {"name": "r²SCAN+rVV10 without spin–orbit coupling or phonons, as the bare bands' conductivity masses, averaged over each edge's carriers at 300 K", "program": "The DFT code and BoltzTraP2 26.3.1"}, "notes": ["The layers lie in the ab plane.", "A carrier's mass is the harmonic mean over directions.", "The distance to the next band is the least at one k-point, among the states within 0.1 eV of the edge.", "The masses are averaged over magnetic domains.", "The moments are held in their order, which a real crystal may have lost at 300 K. Another order, even of nearly the same energy, can halve or double a heavy mass.", "The remaining notes are on the crystal's structure and ground state.", "Without a U, the gap in r²SCAN+rVV10 of a compound with moments on an open d shell can be several times too narrow.", "r²SCAN+rVV10 can choose the wrong magnetic order, or give one to a crystal that really has none."], "caution": "Some of these results are doubtful; see the notes after them.", "values": {"electron_mass_mₑ": 7.7, "electron_masses_by_direction_mₑ": {"at 7° from [10−1]": 4.2, "along b": 8.3, "at 23° from the normal to the bc plane": 37}, "electron_mass_within_layers_mₑ": 11, "electron_density_of_states_mass_mₑ": 8.8, "effective_density_of_conduction_states_at_300_K_per_cm3": 6.5e+20, "distance_to_the_next_conduction_band_of_its_spin_eV": 0.01, "hole_mass_mₑ": 6.5, "hole_masses_by_direction_mₑ": {"at 22° from [101]": 4.5, "along b": 6.0, "at 7° from [10−1]": 14}, "hole_mass_within_layers_mₑ": 6.1, "hole_density_of_states_mass_mₑ": 4.8, "effective_density_of_valence_states_at_300_K_per_cm3": 2.6e+20, "distance_to_the_next_valence_band_of_its_spin_eV": 0.0}, "structure": {"cell": {"a": 6.899, "b": 10.297, "c": 11.782, "beta": 92.69}, "sites": [["Li", "4e", 0, 0.1524, 0.25], ["Mn", "4e", 0, 0.5175, 0.25], ["P", "8f", 0.1459, 0.1579, 0.7159], ["S", "8f", 0.1526, 0.3305, 0.63], ["S", "8f", 0.1641, 0.3504, 0.145], ["S", "8f", 0.1815, 0.004, 0.6167]], "relaxed_in": "r²SCAN+rVV10", "starting_structure": "a guess, made by putting other elements into another crystal's structure, and relaxing or resizing it with learned potentials"}, "ground_state": {"method": "r²SCAN+rVV10", "program": "dft", "energy_above_hull_meV_per_atom": 23, "magnetic_order": "antiferromagnetic"}, "notes_on_the_results": {"notes": ["The gap of these bands, 0.42 eV, is well under HSE06's, 1.16, but HSE06 can overstate the gaps of such compounds, so either may be the nearer.", "The real crystal may be a metal, without these band edges.", "The magnetic cell is twice as large as the crystal's primitive cell. That folds the bands, so the next band can be the same one, brought from another wavevector."], "on_the_method": {"known_error": "We have no test on magnets or on bands as narrow as its electrons' and holes', whose masses depend strongly on the functional, and whose real carriers often hop as small polarons."}}, "run_times": {"this_property": ["r²SCAN+rVV10 single point with band energies, 6 runs (40 atoms, 128 k-points, spin-polarised): from 2.2 min (bands at 37 k-points) to 8.1 min (bands at 320 k-points) on 16 vCPUs (Intel Xeon), summing to 29 min.", "BoltzTraP2, band interpolation and Boltzmann transport (40 atoms, 8 bands, 555 irreducible k-points): 4 s on 4 vCPUs (AMD EPYC).", "Together these used 7.8 vCPU-hours."]}}